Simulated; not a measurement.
{"series": "Light impurities in IrAl, at Ir vacancies", "what_changes": "the guest", "about": "These values are gathered from the members' own records, and the series may have further members that aren't given here. A pair of members is compared in the methods that have both. The methods disagree on it if two put it in opposite orders, each by more than any stated margin, and it's otherwise too close to tell if one is within that margin. Signs are counted likewise. A percentage is null where the mean size is within the margin. Agreement between methods doesn't show that they're right.", "quantities": [{"quantity": "the static solution energy from the guest's element, with the removed atom going to its own pure element, in eV", "methods_and_checks": ["Calculated in VASP, in an ideal crystal, at r²SCAN's structures, which began from learned potentials' searches. The other methods are single points. We found no sound measurement for this sort of guest and host, so these values are unchecked."], "members": [{"member": "H", "note": "The guest's element is taken as H₂ gas. Its own record lists a doubt.", "r²SCAN": 1.4, "r²SCAN+rVV10": 1.43, "PBEsol": 1.19, "RPBE": 1.4}, {"member": "He", "note": "The guest's element is taken as He gas. Its own record lists a doubt.", "r²SCAN": 2.28, "r²SCAN+rVV10": 2.3, "PBEsol": 2.08, "RPBE": 2.25}, {"member": "N", "note": "The guest's element is taken as N₂ gas. Its own record lists a doubt.", "r²SCAN": 1.52, "r²SCAN+rVV10": 1.44, "PBEsol": 1.3, "RPBE": 1.76}, {"member": "O", "note": "The guest's element is taken as O₂ gas. Its own record lists a doubt.", "r²SCAN": -1.05, "r²SCAN+rVV10": -1.13, "PBEsol": -1.17, "RPBE": -0.7}, {"member": "F", "note": "The guest's element is taken as F₂ gas. Its own record lists a doubt.", "r²SCAN": -0.84, "r²SCAN+rVV10": -0.9, "PBEsol": -0.96, "RPBE": -0.67}, {"member": "P", "note": "The guest's element is taken as P₂ gas, which is not its standard state. Its own record lists a doubt.", "r²SCAN": 2.78, "r²SCAN+rVV10": 2.58, "PBEsol": 1.89, "RPBE": 2.46}, {"member": "S", "note": "The guest's element is taken as S₂ gas, which is not its standard state. Its own record lists a doubt.", "r²SCAN": 3.27, "r²SCAN+rVV10": 3.1, "PBEsol": 2.44, "RPBE": 2.94}, {"member": "Cl", "note": "The guest's element is taken as Cl₂ gas. Its own record lists a doubt.", "r²SCAN": 4.57, "r²SCAN+rVV10": 4.4, "PBEsol": 3.88, "RPBE": 4.33}, {"member": "Ar", "note": "The guest's element is taken as Ar gas. Its own record lists a doubt.", "r²SCAN": 8.79, "r²SCAN+rVV10": 8.64, "PBEsol": 7.85, "RPBE": 8.34}, {"member": "Br", "note": "The guest's element is taken as Br₂ gas, which is not its standard state. Its own record lists a doubt.", "r²SCAN": 6.41, "r²SCAN+rVV10": 6.22, "PBEsol": 5.37, "RPBE": 5.86}, {"member": "I", "note": "The guest's element is taken as I₂ gas, which is not its standard state. Its own record lists a doubt.", "r²SCAN": 8.7, "r²SCAN+rVV10": 8.46, "PBEsol": 7.31, "RPBE": 7.81}], "agreement": {"margin": 0.03, "all methods": {"on_each_member's_sign": {"agree": 11, "disagree": 0}, "on_each_pair's_order": {"agree": 52, "disagree": 1, "too_close_to_tell": 2}}, "r²SCAN+rVV10 against r²SCAN": {"on_each_member's_sign": {"agree": 11, "disagree": 0}, "on_each_pair's_order": {"agree": 54, "disagree": 0, "too_close_to_tell": 1}, "mean_difference": -0.117, "mean_absolute_difference_as_percent_of_the_mean_size": 3.3, "mean_absolute_difference_in_changes_between_members_as_percent_of_their_mean_size": 2.6}, "PBEsol against r²SCAN": {"on_each_member's_sign": {"agree": 11, "disagree": 0}, "on_each_pair's_order": {"agree": 54, "disagree": 1}, "mean_difference": -0.605, "mean_absolute_difference_as_percent_of_the_mean_size": 16.0, "mean_absolute_difference_in_changes_between_members_as_percent_of_their_mean_size": 13.0}, "RPBE against r²SCAN": {"on_each_member's_sign": {"agree": 11, "disagree": 0}, "on_each_pair's_order": {"agree": 54, "disagree": 0, "too_close_to_tell": 1}, "mean_difference": -0.186, "mean_absolute_difference_as_percent_of_the_mean_size": 8.6, "mean_absolute_difference_in_changes_between_members_as_percent_of_their_mean_size": 11.1}}}, {"quantity": "the static binding energy of an interstitial guest to the vacancy, positive where they attract, in eV", "methods_and_checks": ["Calculated in VASP, in an ideal crystal, at r²SCAN's structures, which began from learned potentials' searches. The other methods are single points. We found no sound measurement for this sort of guest and host, so these values are unchecked."], "members": [{"member": "H", "note": "Its own record lists a doubt.", "r²SCAN+rVV10": 0.99, "PBEsol": 0.87, "RPBE": 0.82}, {"member": "He", "note": "Its own record lists a doubt.", "r²SCAN": 4.3, "r²SCAN+rVV10": 4.36, "PBEsol": 4.25, "RPBE": 4.08}, {"member": "N", "note": "Its own record lists a doubt.", "r²SCAN": 2.5, "r²SCAN+rVV10": 2.54, "PBEsol": 2.3, "RPBE": 2.18}, {"member": "O", "note": "Its own record lists a doubt.", "r²SCAN": 2.79, "r²SCAN+rVV10": 2.85, "PBEsol": 2.67, "RPBE": 2.47}, {"member": "F", "note": "Its own record lists a doubt.", "r²SCAN": 3.47, "r²SCAN+rVV10": 3.55, "PBEsol": 3.6, "RPBE": 3.34}, {"member": "P", "note": "Its own record lists a doubt.", "r²SCAN+rVV10": 4.06, "PBEsol": 4.03, "RPBE": 3.48}, {"member": "S", "note": "Its own record lists a doubt.", "r²SCAN": 3.69, "r²SCAN+rVV10": 3.8, "PBEsol": 3.7, "RPBE": 3.33}, {"member": "Cl", "note": "Its own record lists a doubt.", "r²SCAN": 4.64, "r²SCAN+rVV10": 4.75, "PBEsol": 4.57, "RPBE": 4.22}, {"member": "Ar", "note": "Its own record lists a doubt.", "r²SCAN": 6.96, "r²SCAN+rVV10": 7.07, "PBEsol": 6.83, "RPBE": 6.57}, {"member": "Br", "note": "Its own record lists a doubt.", "r²SCAN": 5.38, "r²SCAN+rVV10": 5.52, "PBEsol": 5.4, "RPBE": 4.92}, {"member": "I", "note": "Its own record lists a doubt.", "r²SCAN+rVV10": 6.53, "PBEsol": 6.43, "RPBE": 5.76}]}]}